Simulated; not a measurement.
{"formula": "GdCdSbO", "space_group": "P4/nmm", "property": "band gap", "method": {"name": "HSE06, without phonons or spin–orbit coupling, but for the values that name the coupling", "program": "dft", "known_error": "In our tests on 27 semiconductors to which it gave under 1 eV, HSE06 missed the measured gap by 0.2 eV on average."}, "notes": ["HSE06's band edges were sought on its k-mesh, at points where the ground state's bands lie at or near their edges, and where its own levels pointed to a narrower gap. So a place that symmetry doesn't fix is usually taken from those bands, and is only rough.", "That is with the moments along c, and is only an estimate, since a magnet's band edges may be other states in the two methods.", "Coordinates of k are in the reciprocal axes of the conventional cell.", "The remaining notes are on the crystal's structure and ground state.", "r²SCAN can choose the wrong magnetic order, or give one to a crystal that really has none."], "structure": {"origin_choice": 2, "cell": {"a": 4.219, "c": 9.698}, "sites": [["Gd", "2c", 0.25, 0.25, 0.3959], ["Cd", "2a", 0.75, 0.25, 0], ["Sb", "2c", 0.25, 0.25, 0.7948], ["O", "2b", 0.75, 0.25, 0.5]], "relaxed_in": "r²SCAN", "starting_structure": "a guess, made by putting other elements into a structure that a learned potential had relaxed, and scaling its cell"}, "values": {"band_gap_eV": 0.97, "gap_type": "indirect", "valence_top_at": "near k = (0.23, 0, 0)", "conduction_bottom_at": "M", "least_direct_gap_eV": 1.59, "least_direct_gap_at": "near k = (0.37, 0, 0.5)", "band_gap_with_spin_orbit_eV": 0.74}, "ground_state": {"method": "r²SCAN", "program": "dft", "energy_above_hull_meV_per_atom": 53, "band_gap_eV": 0.73, "band_gap_with_spin_orbit_eV": 0.5, "magnetic_order": "antiferromagnetic"}, "notes_on_the_results": {"notes": ["The gap with spin–orbit coupling is HSE06's, less the 0.23 eV that the coupling takes from the gap in r²SCAN on this structure."]}, "run_times": {"this_property": ["HSE06 single point with band energies, 2 runs (8 atoms, 75 k-points, bands at 9 k-points, spin-polarised): 66 s to 1.7 min each on 16 vCPUs (Intel Xeon).", "PBEsol+U single point, 2 runs (8 atoms, 16 k-points, spin-polarised): 7 to 11 s each on 4 vCPUs (Intel Xeon).", "PBEsol+U search for the lowest filling of the orbitals (8 atoms, 16 k-points, spin-polarised, light settings): 7 s on 4 vCPUs (Intel Xeon).", "Together these used 47 vCPU-minutes."]}}